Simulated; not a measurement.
{"formula": "Fr3NbF7", "space_group": "Cm", "property": "relaxed structure and formation energy", "method": {"name": "r²SCAN", "program": "dft", "known_error": "On oxides and halides in our tests, it missed measured formation enthalpies by 0.07 eV per atom and volumes by 1% on average."}, "notes": ["The values with spin–orbit coupling rest on a further run, with no atom moved and the spins started along c. All the others leave it out.", "The hull is built from a list of measured and predicted phases of these elements, in the same method. Most of those were relaxed by a learned potential and then loosely by DFT, which in a few left the potential's cell as it was.", "A label such as Fr1 counts that element's sites, in the structure's order.", "The formation energy is relative to bcc Fr (a calculated form, as the solid has never been made), bcc Nb and F₂ molecules.", "Our list of phases has no other structure of this formula, so none was compared.", "Nearly all the compounds of Fr from which the hull is built are copies of like elements' compounds, so a missing competing phase is likelier than usual.", "Francium has no stable isotope, so this crystal is radioactive.", "r²SCAN can choose the wrong magnetic order, or give one to a crystal that really has none."], "caution": "Some of these results are doubtful; see the notes after them.", "structure": {"cell": {"a": 9.289, "b": 9.114, "c": 7.385, "beta": 123.77}, "sites": [["Fr", "2a", 0, 0, 0], ["Fr", "4b", 0.0036, 0.2606, 0.4933], ["Nb", "2a", 0.4591, 0, 0.9602], ["F", "2a", 0.1897, 0, 0.7621], ["F", "2a", 0.372, 0, 0.16], ["F", "2a", 0.6131, 0, 0.8432], ["F", "4b", 0.1317, 0.3522, 0.1811], ["F", "4b", 0.3884, 0.1978, 0.7967]], "relaxed_in": "r²SCAN", "before_relaxation": {"source": "a guess, made by putting other elements into another crystal's structure, with its cell estimated from like compounds, by learned potentials and a fit to DFT's volumes", "space_group": "Cm", "cell": {"a": 9.279, "b": 9.034, "c": 7.468, "beta": 124.35}, "sites": [["Fr", "2a", 0, 0, 0], ["Fr", "4b", 0.0016, 0.2601, 0.497], ["Nb", "2a", 0.4569, 0, 0.968], ["F", "2a", 0.1843, 0, 0.7733], ["F", "2a", 0.3765, 0, 0.1809], ["F", "2a", 0.6213, 0, 0.861], ["F", "4b", 0.1294, 0.3471, 0.1988], ["F", "4b", 0.3829, 0.1978, 0.7885]]}}, "values": {"formation_energy_eV_per_atom": -3.122, "energy_above_hull_meV_per_atom": 30, "band_gap_eV": 0.61, "gap_is_direct": true, "least_direct_gap_eV": 0.61, "density_g_per_cm3": 5.72, "volume_Å3_per_atom": 23.62, "magnetic_order": "ferromagnetic", "kind_of_order_is_decided_in_this_method": false, "net_moment_μB_per_formula_unit": 1.0, "formation_energy_with_spin_orbit_eV_per_atom": -3.123, "band_gap_with_spin_orbit_eV": 0.61, "dimensions_of_bonding": 3, "is_polar": true, "nearest_neighbours_Å": {"Nb–F": 2.03, "Fr–F": 2.96}, "neighbours": {"Fr1": "7 F at 2.97 to 3.43 Å", "Fr2": "7 F at 2.96 to 3.24 Å", "Nb": "7 F at 2.03 to 2.08 Å", "F1, F2, F3 and F5": "1 Nb at 2.04 to 2.08 Å and 3 Fr at 2.96 to 3.10 Å", "F4": "1 Nb at 2.03 Å and 3 Fr (1 at 3.07, 1 at 3.24 and 1 at 3.43 Å)"}, "lowest_mixture_of_other_formulas": [{"formula": "Fr2NbF6", "space_group": "P-3m1", "share_of_atoms": 0.818, "formation_energy_eV_per_atom": -3.239, "structure_is_by_analogy": true}, {"formula": "FrF", "space_group": "Fm-3m", "share_of_atoms": 0.182, "formation_energy_eV_per_atom": -2.761, "structure_is_by_analogy": true}], "energy_above_that_mixture_meV_per_atom": 30}, "notes_on_the_results": {"notes": ["DFT reaches this structure both by itself and after a learned potential has taken the relaxation's first steps. No distortion of lower symmetry was looked for, except any that an order of spins or orbitals brings, so the crystal may be unstable against one.", "The lowest orders that were compared lie within 1 meV per magnetic atom of each other, so in this method the crystal would order only below about 10 K, if at all, unless other pairs of spins couple more strongly.", "The relaxed crystal is itself among the listed phases, one built by analogy with a form of Cs₃NbF₇.", "The magnetic order is undecided, since the lowest states are too close to rank with confidence.", "The band gap is direct, at the zone-boundary point k = (0.5, 0.5, −0.5). Both edges of the gap belong to the majority spin. The conduction bands are as low at the zone-boundary point k = (0, 1, 0), to within 0.01 eV. Here k is in the reciprocal axes of the conventional cell.", "Without a U, the gap in r²SCAN of a compound with moments on an open d shell can be several times too narrow."]}, "run_times": {"relaxation_and_ground_state": ["The learned potential PET-MAD, first guess at the structure, which DFT may not use (11 atoms): 21 s on 4 vCPUs (Intel Xeon).", "r²SCAN single point, 6 runs (11 atoms): from 49 s (75 k-points, light settings) to 99 s (80 k-points, spin-polarised, light settings) on 4 vCPUs (Intel Xeon), summing to 7.5 min.", "r²SCAN single point, 12 runs (spin-polarised): from 23 s (11 atoms, 100 k-points, light settings) to 85 s (22 atoms, 75 k-points) on 16 vCPUs, summing to 10 min.", "r²SCAN relaxation, 3 runs (11 atoms, spin-polarised): from 47 s (75 k-points, 2 steps) to 4.2 min (75 k-points, 14 steps) on 16 vCPUs (Intel Xeon), summing to 6.5 min.", "r²SCAN single point with band energies, 2 runs (11 atoms, 150 k-points, spin-polarised): 86 s (bands at 59 k-points) and 2.5 min (bands at 165 k-points) on 16 vCPUs (Intel Xeon).", "r²SCAN single point with band energies (11 atoms, 45 k-points, bands at 14 k-points, spin-polarised): 1.7 min on 4 vCPUs (Intel Xeon).", "r²SCAN+SOC single point with band energies (11 atoms, 45 k-points, bands at 14 k-points): 2.9 min on 16 vCPUs (Intel Xeon).", "Together these used 6.9 vCPU-hours."]}}